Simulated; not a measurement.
{"material": "Pnnm FeAs₂(010) on P2₁/c LaVO₄(010)", "family": "junctions of semiconductors and insulators", "design": {"substrate": "LaVO4", "film": "FeAs2", "fit": 1}, "method": "One abrupt interface between two stoichiometric slabs in vacuum, at 0 K, with the film strained to the substrate. Indices are on the axes of each space group's standard setting. Each crystal was relaxed beforehand in r²SCAN+rVV10 in VASP. The learned potential PET-MAD ranked its faces and endings, and with D3 chose the arrangement, and but for magnetic metals and some other magnets set the film's thinning and inner displacements and each slab's far face, which DFT holds as they are. r²SCAN+rVV10 in our DFT code (PAW, 480 eV, dipole correction) relaxed up to 6 Å on each side of the interface, and the same atoms of each slab alone, for up to three pairs of endings. The values are those of the pair with the highest work of separation less the cost of its two cuts, which is the potential's less what the bare slabs gain in DFT. Band edges are those of the unstrained bulk crystals in HSE06, plus any spin–orbit shift from r²SCAN in VASP, lined up by the atoms' potentials in each slab's middle, and followed to the interface along any field there.", "check_against_measurements": {"summary": "The valence offsets were compared with published measurements on 103 pairs, whatever face was measured, and the conduction offsets on 40, many of them derived from measured gaps. They were 0.91 and 0.93 eV off (root mean square). Half of the valence offsets were within 0.38 eV, but 19 missed by over 1 eV, and the worst by 3.9 eV. Sorted afterwards, those with a face that is said to be made neutral by a partly filled plane, or with a warning of a field, did no better than predicting no change, and those with a gap of over 6 eV were about 1.2 eV off. The work and the dipole are unchecked. About a fifth of the library was added after this comparison: most of its magnets, ordered alloys and semimetals, every crystal of over 24 atoms, and those with Pr, Nd or a noble gas.", "properties": {"valence offset": {"bar": "missed, with a mean error in a change of 0.92 eV, against a bar of 0.35 and 1.76 for predicting no change", "least_change_taken_as_resolved": "0.95 eV"}, "conduction offset": {"bar": "missed, with a mean error in a change of 0.70 eV, against a bar of 0.35 and 1.42 for predicting no change", "least_change_taken_as_resolved": "0.95 eV"}}}, "warnings": ["FeAs₂ is taken to have no magnetic order, and so has no spin here, whether or not r²SCAN would give it a moment.", "Nothing tests how far the two crystals would react in time, or whether this interface could be grown. Other faces, endings or oxygen contents can give very different values."], "caution": "Some of these results are doubtful; see the notes after them.", "substrate": {"formula": "LaVO4", "space_group": "P2_1/c", "lattice_lengths_A": [6.707, 7.258, 8.361], "face": "(010)", "cells_in_the_ending": 1, "outer_planes_before_relaxing": "O, O at 0.8 Å, LaVO at 1.2 Å, O at 1.6 Å (the cut goes through a plane of O₂, and leaves it partly filled, with O)", "on_the_relaxed_bare_face": "each element's outermost atom lies at a depth of 0.0 Å for O, 1.0 Å for V and 1.1 Å for La", "hse06_gap_eV": 5.12, "r2scan_rvv10_gap_without_spin_orbit_coupling_eV": 3.9, "spin_orbit_coupling_included": true, "bare_ionisation_energy_eV": 8.26, "bare_electron_affinity_eV": 3.14}, "film": {"formula": "FeAs2", "space_group": "Pnnm", "lattice_lengths_A": [5.241, 5.952, 2.864], "face": "(010)", "cells_in_the_ending": 1, "outer_planes_before_relaxing": "As, Fe at 0.8 Å, As at 1.6 Å, As at 3.0 Å", "on_the_relaxed_bare_face": "each element's outermost atom lies at a depth of 0.0 Å for As and 1.0 Å for Fe", "note": "The lattice lengths are the unstrained crystal's, and the bare levels the strained film's.", "hse06_gap_eV": 1.32, "r2scan_rvv10_gap_without_spin_orbit_coupling_eV": 0.52, "spin_orbit_coupling_included": true, "bare_ionisation_energy_eV": 5.89, "bare_electron_affinity_eV": 4.56}, "fit": "6 cells of FeAs₂(010) on 2 of LaVO₄(010), with [001] along [001], in 90.9 Å² and 264 atoms; the film is strained by +4.6% and −3.5% in the plane and −0.1% along its normal", "values": {"valence_offset_eV": 2.86, "conduction_offset_eV": -0.93, "work_of_separation_J_per_m2": 0.73, "shortest_distance_across_A": 2.07, "interface_dipole_eV": 0.49, "alignment": "straddling (type I), with the lower conduction edge in FeAs₂ and the higher valence edge in FeAs₂"}, "standard_errors": {}, "definitions": {"valence_offset_eV": "The film's valence edge less the substrate's.", "conduction_offset_eV": "The film's conduction edge less the substrate's.", "work_of_separation_J_per_m2": "The energy to part the interface into two relaxed slabs, with the film still strained.", "shortest_distance_across_A": "The shortest distance between an atom of the substrate and one of the film.", "interface_dipole_eV": "How far joining raises the film's levels against the substrate's, from where a common vacuum level puts them."}, "search": ["the learned potential PET-MAD, with D3's dispersion, relaxed 32 placings, and has a work of separation of 0.78 J/m² for this one", "LaVO₄ ends, before relaxing and in one cell of its face, in O, O at 0.8 Å, LaVO at 1.2 Å, O at 1.6 Å (the cut goes through a plane of O₂, and leaves it partly filled, with O)", "FeAs₂ ends, before relaxing and in one cell of its face, in As, Fe at 0.8 Å, As at 1.6 Å, As at 3.0 Å"], "other_endings": [], "bonding": "shortest distance across 2.07 Å (Fe–O, the film's atom first); contacts within 1.17 times their covalent radii and 0.7 Å of both atoms' shortest: Fe–O 3.3 per nm² at 2.07–2.19 Å, As–La 6.6 per nm² at 3.00–3.71 Å, As–V 1.1 per nm² at 3.07 Å", "structure": {"cell_A": [[4.894, 6.779, 0.0], [-8.52, 6.779, 0.0], [0.0, 0.0, 56.0]], "symbols": "O O O La V O O V La O O O O O O La V O O V La O O O O O O La V O O V La O O O O O O La V O O V La O O O O O O La V O O V La O O O O O O La V O O V La O O O O O O La V O O V La O O O O O O La V O O V La O O O O O O La V O O V La O O O O O O La V O O V La O O O As Fe As As Fe As As Fe As As Fe As As Fe As As Fe As As Fe As As Fe As As Fe As As Fe As As Fe As As Fe As As Fe As As Fe As As Fe As As Fe As As Fe As As Fe As As Fe As As Fe As As Fe As As Fe As As Fe As As Fe As As Fe As As Fe As As Fe As As Fe As As Fe As As Fe As As Fe As As Fe As As Fe As As Fe As As Fe As As Fe As As Fe As As Fe As As Fe As As Fe As As Fe As As Fe As As Fe As As Fe As As Fe As As Fe As As Fe As As Fe As", "substrate_atoms": 120, "positions_from_the_learned_potential_A": [[-4.07, 11.93, 7.22], [0.22, 6.56, 7.79], [-6.07, 9.58, 8.45], [2.39, 5.33, 8.36], [-0.91, 5.4, 8.25], [0.14, 4.06, 8.51], [-3.86, 7.68, 8.86], [-4.98, 8.84, 9.51], [0.22, 1.87, 9.61], [-3.46, 12.81, 9.68], [-3.89, 10.0, 10.08], [2.43, 5.22, 10.75], [-6.05, 8.27, 10.74], [0.29, 3.5, 11.47], [-0.17, 0.8, 11.88], [-3.83, 11.69, 11.86], [1.3, 4.76, 11.97], [0.19, 5.95, 12.41], [-4.04, 9.37, 12.77], [-2.95, 8.13, 13.18], [-6.26, 8.29, 13.24], [2.26, 4.16, 13.25], [-4.02, 6.89, 13.6], [-3.65, 11.82, 14.36], [0.03, 1.73, 14.39], [0.4, 6.67, 15.15], [-5.89, 9.4, 15.5], [2.64, 5.27, 15.51], [-0.68, 5.43, 15.57], [0.42, 4.18, 15.98], [-3.84, 7.57, 16.4], [-4.94, 8.82, 16.81], [0.19, 1.88, 16.87], [-3.44, 12.79, 16.88], [-3.86, 10.06, 17.23], [2.47, 5.12, 17.99], [-6.1, 8.43, 18.02], [0.24, 3.5, 18.78], [-0.18, 0.77, 19.13], [-3.82, 11.68, 19.14], [1.31, 4.74, 19.2], [0.23, 5.99, 19.62], [-4.08, 9.36, 19.96], [-2.95, 8.18, 20.4], [-6.24, 8.3, 20.5], [2.25, 4.17, 20.53], [-3.98, 6.94, 20.93], [-3.67, 11.72, 21.62], [0.06, 1.83, 21.55], [0.19, 6.84, 22.43], [-5.98, 9.48, 23.03], [2.67, 5.33, 22.84], [-0.76, 5.47, 22.83], [0.44, 4.34, 23.29], [-3.82, 7.85, 23.67], [-5.12, 8.76, 24.36], [0.21, 1.94, 23.9], [-3.64, 12.85, 23.97], [-4.58, 10.03, 25.33], [-6.33, 7.87, 25.24], [-2.25, 5.15, 7.22], [-6.49, 6.56, 7.79], [0.64, 9.58, 8.45], [-4.32, 5.33, 8.36], [-2.72, 12.18, 8.25], [-1.67, 10.84, 8.51], [2.85, 7.68, 8.86], [1.73, 8.84, 9.51], [-1.6, 8.64, 9.61], [-1.64, 6.03, 9.68], [-2.07, 3.22, 10.08], [-4.28, 5.22, 10.75], [0.66, 8.27, 10.74], [-1.53, 10.28, 11.47], [-1.99, 7.58, 11.88], [-2.02, 4.91, 11.86], [-5.41, 4.76, 11.97], [-6.52, 5.95, 12.41], [-2.23, 2.6, 12.77], [-1.13, 1.35, 13.18], [0.44, 8.29, 13.24], [-4.44, 4.16, 13.25], [2.68, 6.89, 13.6], [-1.84, 5.04, 14.36], [-1.79, 8.51, 14.39], [-6.31, 6.67, 15.15], [0.82, 9.4, 15.5], [-4.07, 5.27, 15.51], [-2.49, 12.21, 15.57], [-1.4, 10.96, 15.98], [2.86, 7.57, 16.4], [1.77, 8.82, 16.81], [-1.62, 8.66, 16.87], [-1.63, 6.01, 16.88], [-2.05, 3.28, 17.23], [-4.23, 5.12, 17.99], [0.61, 8.43, 18.02], [-1.58, 10.28, 18.78], [-2.0, 7.55, 19.13], [-2.0, 4.9, 19.14], [-5.39, 4.74, 19.2], [-6.47, 6.0, 19.59], [-2.24, 2.58, 19.99], [-1.14, 1.35, 20.4], [0.46, 8.33, 20.45], [-4.45, 4.21, 20.53], [2.7, 6.89, 20.88], [-1.88, 4.99, 21.62], [-1.76, 8.72, 21.51], [-6.32, 6.65, 22.39], [0.78, 9.56, 22.85], [-4.1, 5.37, 22.83], [-2.55, 12.21, 22.85], [-1.53, 10.97, 23.4], [2.83, 7.73, 23.52], [1.83, 8.99, 24.11], [-1.4, 8.54, 23.83], [-1.81, 6.11, 24.0], [-2.02, 3.44, 24.53], [0.73, 8.49, 25.35], [-5.02, 10.14, 48.78], [3.01, 5.46, 47.83], [0.78, 5.45, 47.17], [-4.81, 11.65, 45.76], [0.0, 6.05, 44.99], [2.18, 6.12, 44.18], [-5.01, 10.06, 42.85], [2.94, 5.49, 42.04], [0.76, 5.45, 41.23], [-4.82, 11.66, 39.88], [-0.0, 6.05, 39.07], [2.19, 6.11, 38.26], [-5.01, 10.06, 36.91], [2.94, 5.49, 36.09], [0.76, 5.45, 35.28], [-4.82, 11.66, 33.93], [-0.0, 6.05, 33.12], [2.19, 6.11, 32.31], [-5.01, 10.06, 30.98], [2.95, 5.5, 30.17], [0.77, 5.43, 29.42], [-4.8, 11.69, 27.99], [0.06, 5.99, 27.36], [2.19, 6.04, 26.33], [-0.76, 6.75, 48.78], [-1.25, 8.85, 47.83], [-3.48, 8.84, 47.17], [-0.55, 8.26, 45.76], [-4.26, 9.44, 44.99], [-2.08, 9.51, 44.18], [-0.75, 6.67, 42.85], [-1.31, 8.88, 42.04], [-3.5, 8.84, 41.23], [-0.56, 8.27, 39.88], [-4.26, 9.44, 39.07], [-2.07, 9.49, 38.26], [-0.75, 6.67, 36.91], [-1.31, 8.88, 36.09], [-3.5, 8.84, 35.28], [-0.56, 8.27, 33.93], [-4.26, 9.44, 33.12], [-2.07, 9.49, 32.31], [-0.77, 6.68, 31.0], [-1.31, 8.87, 30.19], [-3.5, 8.85, 29.39], [-0.54, 8.24, 28.08], [-4.2, 9.46, 27.24], [-1.98, 9.59, 26.57], [-3.38, 12.4, 48.78], [-0.25, 0.95, 47.83], [2.42, 7.71, 47.17], [-8.08, 7.13, 45.76], [1.63, 8.31, 44.99], [-1.08, 1.6, 44.18], [-3.38, 12.31, 42.85], [-0.32, 0.97, 42.04], [2.39, 7.71, 41.23], [-8.08, 7.14, 39.88], [1.63, 8.31, 39.07], [-1.07, 1.59, 38.26], [-3.38, 12.31, 36.91], [-0.32, 0.97, 36.09], [2.39, 7.71, 35.28], [-8.08, 7.14, 33.93], [1.63, 8.31, 33.12], [-1.07, 1.59, 32.31], [-3.39, 12.33, 31.0], [-0.31, 0.97, 30.18], [2.38, 7.7, 29.36], [-8.03, 7.12, 28.05], [1.61, 8.23, 27.21], [-1.07, 1.56, 26.58], [0.88, 9.01, 48.78], [-4.51, 4.33, 47.83], [-1.84, 11.1, 47.17], [-3.82, 3.74, 45.76], [-2.62, 11.7, 44.99], [-5.34, 4.99, 44.18], [0.88, 8.93, 42.85], [-4.58, 4.36, 42.04], [-1.87, 11.1, 41.23], [-3.82, 3.75, 39.88], [-2.63, 11.7, 39.07], [-5.33, 4.98, 38.26], [0.88, 8.93, 36.91], [-4.58, 4.36, 36.09], [-1.87, 11.1, 35.28], [-3.82, 3.75, 33.93], [-2.63, 11.7, 33.12], [-5.33, 4.98, 32.31], [0.88, 8.93, 30.96], [-4.57, 4.37, 30.15], [-1.86, 11.11, 29.42], [-3.82, 3.77, 27.94], [-2.53, 11.7, 27.35], [-5.29, 5.04, 26.29], [-6.65, 7.88, 48.78], [1.38, 3.2, 47.83], [-0.85, 3.19, 47.17], [-6.45, 9.39, 45.76], [-1.63, 3.79, 44.99], [0.55, 3.86, 44.18], [-6.64, 7.8, 42.85], [1.31, 3.23, 42.04], [-0.87, 3.19, 41.23], [-6.45, 9.4, 39.88], [-1.63, 3.79, 39.07], [0.56, 3.85, 38.26], [-6.64, 7.8, 36.91], [1.31, 3.23, 36.09], [-0.87, 3.19, 35.28], [-6.45, 9.4, 33.93], [-1.63, 3.79, 33.12], [0.56, 3.85, 32.31], [-6.64, 7.8, 30.97], [1.32, 3.23, 30.18], [-0.88, 3.17, 29.4], [-6.42, 9.43, 28.01], [-1.58, 3.72, 27.31], [0.59, 3.88, 26.45], [-2.39, 4.49, 48.78], [-2.88, 6.59, 47.83], [-5.11, 6.58, 47.17], [-2.19, 6.0, 45.76], [-5.89, 7.18, 44.99], [-3.71, 7.25, 44.18], [-2.38, 4.41, 42.85], [-2.95, 6.62, 42.04], [-5.13, 6.58, 41.23], [-2.19, 6.01, 39.88], [-5.89, 7.18, 39.07], [-3.7, 7.24, 38.26], [-2.38, 4.41, 36.91], [-2.95, 6.62, 36.09], [-5.13, 6.58, 35.28], [-2.19, 6.01, 33.93], [-5.89, 7.18, 33.12], [-3.7, 7.24, 32.31], [-2.4, 4.41, 30.98], [-2.94, 6.61, 30.18], [-5.13, 6.59, 29.35], [-2.14, 5.96, 28.06], [-5.84, 7.22, 27.19], [-3.61, 7.25, 26.54]], "relaxed_positions_A": [[-4.07, 11.93, 7.22], [0.22, 6.56, 7.79], [-6.07, 9.58, 8.45], [2.39, 5.33, 8.36], [-0.91, 5.4, 8.25], [0.14, 4.06, 8.51], [-3.86, 7.68, 8.86], [-4.98, 8.84, 9.51], [0.22, 1.87, 9.61], [-3.46, 12.81, 9.68], [-3.89, 10.0, 10.08], [2.43, 5.22, 10.75], [-6.05, 8.27, 10.74], [0.29, 3.5, 11.47], [-0.17, 0.8, 11.88], [-3.83, 11.69, 11.86], [1.3, 4.76, 11.97], [0.19, 5.95, 12.41], [-4.04, 9.37, 12.77], [-2.95, 8.13, 13.18], [-6.26, 8.29, 13.24], [2.26, 4.16, 13.25], [-4.02, 6.89, 13.6], [-3.65, 11.82, 14.36], [0.03, 1.73, 14.39], [0.4, 6.67, 15.15], [-5.89, 9.4, 15.5], [2.64, 5.27, 15.51], [-0.68, 5.43, 15.57], [0.42, 4.18, 15.98], [-3.84, 7.57, 16.4], [-4.94, 8.82, 16.81], [0.19, 1.88, 16.87], [-3.44, 12.79, 16.88], [-3.86, 10.06, 17.23], [2.47, 5.12, 17.99], [-6.1, 8.43, 18.02], [0.24, 3.5, 18.78], [-0.18, 0.77, 19.13], [-3.82, 11.68, 19.14], [1.31, 4.74, 19.2], [0.23, 5.98, 19.62], [-4.08, 9.36, 19.95], [-2.95, 8.17, 20.39], [-6.24, 8.3, 20.52], [2.25, 4.17, 20.52], [-3.99, 6.93, 20.91], [-3.67, 11.74, 21.62], [0.05, 1.83, 21.55], [0.19, 6.81, 22.44], [-5.96, 9.49, 23.03], [2.66, 5.32, 22.84], [-0.76, 5.45, 22.85], [0.46, 4.31, 23.27], [-3.81, 7.82, 23.57], [-5.08, 8.73, 24.33], [0.24, 1.92, 23.91], [-3.62, 12.77, 24.03], [-4.51, 9.93, 25.35], [-6.28, 7.84, 25.23], [-2.25, 5.15, 7.22], [-6.49, 6.56, 7.79], [0.64, 9.58, 8.45], [-4.32, 5.33, 8.36], [-2.72, 12.18, 8.25], [-1.67, 10.84, 8.51], [2.85, 7.68, 8.86], [1.73, 8.84, 9.51], [-1.6, 8.64, 9.61], [-1.64, 6.03, 9.68], [-2.07, 3.22, 10.08], [-4.28, 5.22, 10.75], [0.66, 8.27, 10.74], [-1.53, 10.28, 11.47], [-1.99, 7.58, 11.88], [-2.02, 4.91, 11.86], [-5.41, 4.76, 11.97], [-6.52, 5.95, 12.41], [-2.23, 2.6, 12.77], [-1.13, 1.35, 13.18], [0.44, 8.29, 13.24], [-4.44, 4.16, 13.25], [2.68, 6.89, 13.6], [-1.84, 5.04, 14.36], [-1.79, 8.51, 14.39], [-6.31, 6.67, 15.15], [0.82, 9.4, 15.5], [-4.07, 5.27, 15.51], [-2.49, 12.21, 15.57], [-1.4, 10.96, 15.98], [2.86, 7.57, 16.4], [1.77, 8.82, 16.81], [-1.62, 8.66, 16.87], [-1.63, 6.01, 16.88], [-2.05, 3.28, 17.23], [-4.23, 5.12, 17.99], [0.61, 8.43, 18.02], [-1.58, 10.28, 18.78], [-2.0, 7.55, 19.13], [-2.0, 4.9, 19.14], [-5.39, 4.74, 19.2], [-6.48, 5.99, 19.6], [-2.25, 2.58, 19.98], [-1.15, 1.36, 20.4], [0.45, 8.32, 20.48], [-4.45, 4.21, 20.52], [2.7, 6.89, 20.86], [-1.88, 5.02, 21.62], [-1.78, 8.7, 21.52], [-6.36, 6.66, 22.41], [0.77, 9.51, 22.81], [-4.1, 5.37, 22.83], [-2.56, 12.19, 22.87], [-1.5, 10.95, 23.39], [2.87, 7.7, 23.48], [1.86, 8.96, 24.05], [-1.39, 8.51, 23.86], [-1.77, 6.07, 24.05], [-1.98, 3.43, 24.39], [0.82, 8.51, 25.35], [-4.98, 10.13, 48.87], [3.04, 5.46, 47.92], [0.82, 5.44, 47.26], [-4.78, 11.65, 45.85], [0.04, 6.05, 45.08], [2.21, 6.11, 44.27], [-4.98, 10.05, 42.94], [2.98, 5.49, 42.13], [0.79, 5.44, 41.32], [-4.78, 11.66, 39.97], [0.03, 6.05, 39.16], [2.23, 6.1, 38.34], [-4.98, 10.05, 37.0], [2.98, 5.49, 36.18], [0.79, 5.44, 35.37], [-4.78, 11.66, 34.02], [0.03, 6.05, 33.21], [2.23, 6.1, 32.4], [-4.98, 10.06, 31.06], [2.98, 5.5, 30.23], [0.79, 5.42, 29.47], [-4.8, 11.68, 28.02], [0.07, 5.97, 27.42], [2.19, 6.07, 26.37], [-0.72, 6.74, 48.87], [-1.22, 8.85, 47.92], [-3.44, 8.83, 47.26], [-0.52, 8.26, 45.85], [-4.22, 9.44, 45.08], [-2.05, 9.5, 44.27], [-0.72, 6.66, 42.94], [-1.28, 8.88, 42.13], [-3.47, 8.83, 41.32], [-0.52, 8.27, 39.97], [-4.23, 9.44, 39.16], [-2.03, 9.49, 38.34], [-0.72, 6.66, 37.0], [-1.28, 8.88, 36.18], [-3.47, 8.83, 35.37], [-0.52, 8.27, 34.02], [-4.23, 9.44, 33.21], [-2.03, 9.49, 32.4], [-0.73, 6.67, 31.07], [-1.28, 8.87, 30.26], [-3.48, 8.84, 29.45], [-0.52, 8.26, 28.12], [-4.17, 9.44, 27.33], [-1.97, 9.58, 26.6], [-3.35, 12.39, 48.87], [-0.22, 0.94, 47.92], [2.45, 7.7, 47.26], [-8.04, 7.13, 45.85], [1.67, 8.31, 45.08], [-1.05, 1.59, 44.27], [-3.35, 12.31, 42.94], [-0.29, 0.97, 42.13], [2.42, 7.7, 41.32], [-8.05, 7.14, 39.97], [1.66, 8.31, 39.16], [-1.04, 1.58, 38.34], [-3.35, 12.31, 37.0], [-0.29, 0.97, 36.18], [2.42, 7.7, 35.37], [-8.05, 7.14, 34.02], [1.66, 8.31, 33.21], [-1.04, 1.58, 32.4], [-3.36, 12.32, 31.06], [-0.27, 0.96, 30.26], [2.42, 7.69, 29.42], [-8.02, 7.14, 28.1], [1.64, 8.23, 27.29], [-1.03, 1.56, 26.61], [0.91, 9.0, 48.87], [-4.48, 4.33, 47.92], [-1.81, 11.09, 47.26], [-3.78, 3.74, 45.85], [-2.59, 11.7, 45.08], [-5.31, 4.98, 44.27], [0.91, 8.92, 42.94], [-4.55, 4.36, 42.13], [-1.84, 11.09, 41.32], [-3.79, 3.75, 39.97], [-2.6, 11.7, 39.16], [-5.3, 4.97, 38.34], [0.91, 8.92, 37.0], [-4.55, 4.36, 36.18], [-1.84, 11.09, 35.37], [-3.79, 3.75, 34.02], [-2.6, 11.7, 33.21], [-5.3, 4.97, 32.4], [0.91, 8.93, 31.04], [-4.55, 4.37, 30.22], [-1.84, 11.09, 29.47], [-3.82, 3.77, 28.0], [-2.52, 11.7, 27.41], [-5.27, 5.07, 26.34], [-6.62, 7.87, 48.87], [1.41, 3.2, 47.92], [-0.82, 3.18, 47.26], [-6.41, 9.39, 45.85], [-1.6, 3.79, 45.08], [0.58, 3.85, 44.27], [-6.61, 7.79, 42.94], [1.35, 3.23, 42.13], [-0.84, 3.19, 41.32], [-6.42, 9.4, 39.97], [-1.6, 3.79, 39.16], [0.6, 3.84, 38.34], [-6.61, 7.79, 37.0], [1.35, 3.23, 36.18], [-0.84, 3.19, 35.37], [-6.42, 9.4, 34.02], [-1.6, 3.79, 33.21], [0.6, 3.84, 32.4], [-6.6, 7.8, 31.05], [1.36, 3.22, 30.25], [-0.85, 3.16, 29.48], [-6.41, 9.42, 28.05], [-1.56, 3.72, 27.42], [0.57, 3.86, 26.49], [-2.36, 4.48, 48.87], [-2.85, 6.59, 47.92], [-5.08, 6.57, 47.26], [-2.15, 6.0, 45.85], [-5.86, 7.18, 45.08], [-3.68, 7.24, 44.27], [-2.35, 4.4, 42.94], [-2.91, 6.62, 42.13], [-5.1, 6.57, 41.32], [-2.16, 6.01, 39.97], [-5.86, 7.18, 39.16], [-3.66, 7.23, 38.34], [-2.35, 4.4, 37.0], [-2.91, 6.62, 36.18], [-5.1, 6.57, 35.37], [-2.16, 6.01, 34.02], [-5.86, 7.18, 33.21], [-3.66, 7.23, 32.4], [-2.37, 4.41, 31.06], [-2.92, 6.61, 30.26], [-5.1, 6.58, 29.4], [-2.15, 5.98, 28.13], [-5.81, 7.2, 27.27], [-3.54, 7.25, 26.54]], "largest_force_eV_per_A": 0.016}, "notes_on_the_results": {"warnings": ["LaVO₄'s bare levels, and so the dipole, are those of its partly filled plane, and may be far from a real surface's. So may the line-up, where the crystals hardly bond.", "Alone, the slab of FeAs₂ has states deep in its gap, as a face that isn't fully reconstructed does. Its bare levels, the dipole and the work may therefore be far from a real surface's, and so may the line-up where the crystals hardly bond."]}, "run_times": ["structure search with the learned potential PET-MAD and D3 (264 atoms): 564 s on 16 vCPUs (AMD EPYC).", "r²SCAN+rVV10 potentials and edges of a bulk crystal in our DFT code, 2 runs (6 to 24 atoms): 11 to 20 s each on 16 vCPUs (AMD EPYC).", "HSE06 band edges of a bulk crystal in our DFT code (24 atoms): 9 s on 60 vCPUs (AMD EPYC).", "HSE06 band edges of a bulk crystal in our DFT code (6 atoms): 8 s on 16 vCPUs (AMD EPYC).", "r²SCAN+rVV10 relaxation of a slab in our DFT code, 3 runs (120 to 264 atoms): 94 to 1,521 s each on 16 vCPUs (AMD EPYC).", "r²SCAN+rVV10 single point of a slab in our DFT code, 3 runs (120 to 264 atoms): 64 to 672 s each on 16 vCPUs (AMD EPYC)."]}